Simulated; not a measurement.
{"formula": "HfNi3Ga2", "space_group": "P6_3/mmc", "property": "orbital make-up of the electronic states", "method": {"name": "r²SCAN, with Löwdin's projections of the states", "program": "our DFT code", "known_error": "In our tests on 61 crystals, our DFT code and VASP agreed within 0.05 eV on a centre and 1 point on a share nine times in ten, but another choice of orbitals often changes a share by 10 to 60% of itself, and typically moves a centre by 0.1 eV, or by 0.3 for an early metal's d and 0.7 for a metal's p."}, "notes": ["Our DFT code projects the states on free atoms' orbitals, made orthogonal by Löwdin's method, and our own script averages over energy, so counts and shares are approximate.", "A shell's centre is the mean energy of the middle 80% of its filled states, over all its element's atoms, and its marks are the means around their 10% and 90% points. Its count includes its share of the bonds, so a formally empty shell has one too.", "Energies are from the Fermi level, and states are counted down to −12 eV, or −17 for Hf 5d, Ga 4s and Ga 4p. A shell may have gaps between its marks, so its centre is a mean and needn't be a level. Weight in a distant band can pull a mark far out, and the centre too.", "Densities of states are of both spins, and are converged to about 5%, except beside narrow peaks and in dips. Those at the Fermi level are averaged over about 0.1 eV, so beside a steep edge they take in its tail.", "The rest of the states lies in shells that aren't named, such as most elements' outer s, or in no orbital, as between the atoms. Most metals' empty p shells aren't projected on, so their neighbours' counts and shares take in part of that weight.", "These states are calculated without spin–orbit coupling, which would split Hf 5d."], "structure": {"cell": {"a": 4.036, "c": 11.372}, "sites": [["Hf", "2b", 0, 0, 0.25], ["Ni", "2a", 0, 0, 0], ["Ni", "4f", "1/3", "2/3", 0.1345], ["Ga", "4f", "1/3", "2/3", 0.5827]], "relaxed_in": "r²SCAN", "starting_structure": "a guess, made by putting other elements into another crystal's structure, and relaxing or resizing it with learned potentials"}, "values": {"filled_shells": {"Hf 5d": {"electrons_per_atom": 3.0, "centre_eV": -2.86, "lower_mark_eV": -6.1, "upper_mark_eV": -0.6}, "Ni 3d": {"electrons_per_atom": 8.8, "centre_eV": -2.3, "lower_mark_eV": -3.7, "upper_mark_eV": -1.2}, "Ga 4s": {"electrons_per_atom": 1.2, "centre_eV": -7.41, "lower_mark_eV": -10.1, "upper_mark_eV": -3.2}, "Ga 4p": {"electrons_per_atom": 2.5, "centre_eV": -3.88, "lower_mark_eV": -7.8, "upper_mark_eV": -0.9}}, "states_at_the_fermi_level_per_eV_per_atom": 0.64, "mean_states_per_eV_per_atom_in_ranges_from_the_fermi_level": {"−1.5 to 0 eV": 0.68, "−0.3 to 0 eV": 0.57, "0 to 0.3 eV": 0.67, "0 to 1.5 eV": 0.41}, "shares_at_the_fermi_level_percent": {"Ni 3d": 53, "Hf 5d": 21, "Ga 4p": 18, "Ga 4s": 2, "the rest": 6}, "states_at_the_fermi_level_per_eV_per_atom_of_its_element": {"Hf 5d": 0.82, "Ni 3d": 0.68, "Ga 4s": 0.045, "Ga 4p": 0.34}}, "ground_state": {"method": "r²SCAN", "program": "our DFT code", "energy_above_hull_meV_per_atom": 9, "magnetic_order": "none"}, "notes_on_the_results": {"notes": ["Within 1.5 eV of the Fermi level the density of states, per eV and atom and averaged over about 0.1 eV, is highest (1.90) at the lower end of that range. Within 1.5 eV of the Fermi level it is lowest (0.20) at +1.40 eV."]}, "run_times": {"this_property": ["Our DFT code, r²SCAN single point with density of states (12 atoms, 300 k-points, 2,166-point k-mesh for the density of states): 26 s on 16 vCPUs (AMD EPYC)."]}}